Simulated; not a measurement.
{"material": "R-3m Bi₃Se₄(0001) on Fm-3m Xe(111)", "family": "metals on semiconductors and insulators", "design": {"substrate": "Xe", "film": "Bi3Se4", "fit": 1}, "method": "One abrupt interface between two stoichiometric slabs in vacuum, at 0 K, with the film strained to the substrate. Indices are on the axes of each space group's standard setting. Each crystal was relaxed beforehand in r²SCAN+rVV10 in VASP. The learned potential PET-MAD ranked its faces and endings, and with D3 chose the arrangement, and but for magnetic metals and some other magnets set the film's thinning and inner displacements and each slab's far face, which DFT holds as they are. r²SCAN+rVV10 in our DFT code (PAW, 480 eV, dipole correction) relaxed up to 6 Å on each side of the interface, and the same atoms of each slab alone, for up to three pairs of endings. The values are those of the pair with the highest work of separation less the cost of its two cuts, which is the potential's less what the bare slabs gain in DFT. Band edges are those of the unstrained bulk crystals in HSE06, plus any spin–orbit shift from r²SCAN in VASP, lined up by the atoms' potentials in each slab's middle, and followed to the interface along any field there.", "check_against_measurements": {"summary": "The barriers were compared with published measurements on 249 pairs, whatever face was measured and with a pair's two barriers related by its measured gap, and were 0.45 eV off for electrons and 0.53 for holes (root mean square), with the largest misses on wide gaps. Their differences between two substrates under one metal beat predicting none, though for electrons only narrowly without the gaps of over 5 eV, but those between two metals on one substrate didn't: they were 0.44 eV off against 0.38, though 70% of those measured at 0.2 eV or more had the right sign. The works were compared with those of 62 pairs, mostly from liquid drops on ceramics or glass and then raised by 28% (the median by which the solid metals' calculated surface energies exceed their liquids' measured surface tensions), and were 0.76 J/m² too high on average, most of all on nitrides, SiC and diamond, and their differences were worse than predicting none (1.04 against 0.54 J/m²). The dipole is unchecked. Where two metals' barriers were calculated to differ by 0.65 eV or more, the measured difference was typically a third of that, so a ranking of metals is the calculation's, and may not hold in real contacts. The 25 electron barriers that were calculated at 0.6 eV or less, with 1.5 eV or more for holes, were 0.5 eV too low on average. About a fifth of the library was added after this comparison: most of its magnets, ordered alloys and semimetals, every crystal of over 24 atoms, and those with Pr, Nd or a noble gas. Eleven electron barriers with those metals, seven of them Cr's, were then 0.77 eV off, or 0.43 without Cr on BN, which was 2.2 eV too low. Three more were stopped unfinished.", "properties": {"electron barrier": {"bar": "missed, with an error in a change of substrate of 0.63 eV, against a bar of 0.40 and 1.31 for predicting no change", "least_change_taken_as_resolved": "0.65 eV"}, "hole barrier": {"bar": "missed, with an error in a change of substrate of 0.80 eV, against a bar of 0.40 and 1.71 for predicting no change", "least_change_taken_as_resolved": "0.8 eV"}}, "failed": {"a barrier's change between two metals on one substrate": "an error of 0.44 eV, against a bar of 0.40 and 0.38 for predicting no change", "work of separation": "an error in a change of 1.04 J/m², against a bar of 0.45 and 0.54 for predicting no change"}}, "known_limit": "Against measurements of liquid metals on crystals with a gap, this method's works of separation did worse than predicting no change. They are those of ideal, clean faces, and can be many times the measured ones, above all on diamond, SiC and nitrides. Our DFT code often warns that a k-mesh, which is shifted off Γ, lacks the crystal's symmetry. For 107 bulk crystals with that warning, the HSE06 gaps were within 0.1 eV of VASP's. Its effect on the slabs is untested.", "warnings": ["Nothing tests how far the two crystals would react in time, or whether this interface could be grown. Other faces, endings or oxygen contents can give very different values."], "substrate": {"formula": "Xe", "space_group": "Fm-3m", "lattice_lengths_A": [6.121, 6.121, 6.121], "face": "(111)", "cells_in_the_ending": 1, "outer_planes_before_relaxing": "Xe, Xe at 3.5 Å", "hse06_gap_eV": 6.97, "r2scan_rvv10_gap_without_spin_orbit_coupling_eV": 6.83, "spin_orbit_coupling_included": true, "bare_ionisation_energy_eV": 7.96, "bare_electron_affinity_eV": 0.99}, "film": {"formula": "Bi3Se4", "space_group": "R-3m", "lattice_lengths_A": [4.327, 4.327, 37.874], "face": "(0001)", "cells_in_the_ending": 1, "outer_planes_before_relaxing": "Se, Bi at 1.4 Å", "on_the_relaxed_bare_face": "each element's outermost atom lies at a depth of 0.0 Å for Se and 1.4 Å for Bi", "note": "The lattice lengths are the unstrained crystal's, and the bare levels the strained film's.", "bare_work_function_eV": 4.76}, "fit": "1 cell of Bi₃Se₄(0001) on 1 of Xe(111), with [2-1-10] along [10-1], in 16.2 Å² and 13 atoms; the film is strained by +0.0% and +0.0% in the plane and +0.0% along its normal", "values": {"electron_barrier_eV": 3.63, "hole_barrier_eV": 3.34, "work_of_separation_J_per_m2": 0.17, "shortest_distance_across_A": 4.25, "interface_dipole_eV": 0.14}, "standard_errors": {}, "definitions": {"electron_barrier_eV": "The substrate's conduction edge less the Fermi level.", "hole_barrier_eV": "The Fermi level less the substrate's valence edge.", "work_of_separation_J_per_m2": "The energy to part the interface into two relaxed slabs, with the film still strained.", "shortest_distance_across_A": "The shortest distance between an atom of the substrate and one of the film.", "interface_dipole_eV": "How far joining raises the film's levels against the substrate's, from where a common vacuum level puts them."}, "search": ["the learned potential PET-MAD, with D3's dispersion, relaxed 32 placings, and has a work of separation of 0.14 J/m² for this one", "Bi₃Se₄ ends, before relaxing and in one cell of its face, in Se, Bi at 1.4 Å"], "other_endings": [], "bonding": "shortest distance across 4.25 Å (Se–Xe, the film's atom first); contacts within 1.17 times their covalent radii and 0.7 Å of both atoms' shortest: none", "structure": {"cell_A": [[4.328, 0.0, 0.0], [-2.164, 3.748, 0.0], [0.0, 0.0, 44.8]], "symbols": "Xe Xe Xe Xe Xe Xe Se Bi Se Bi Se Bi Se", "substrate_atoms": 6, "positions_from_the_learned_potential_A": [[2.16, 1.24, 6.62], [-0.01, 2.5, 10.23], [0.0, -0.0, 13.84], [2.16, 1.25, 17.37], [0.03, 2.47, 20.99], [-2.15, 3.73, 24.64], [2.17, 1.19, 38.18], [0.01, 2.45, 36.79], [2.18, 3.69, 34.81], [2.18, 1.2, 33.18], [0.01, 2.44, 31.55], [2.18, 3.69, 29.59], [2.18, 1.2, 28.19]], "relaxed_positions_A": [[2.16, 1.24, 6.62], [-0.01, 2.5, 10.23], [0.0, 0.0, 13.84], [2.16, 1.25, 17.37], [0.02, 2.48, 21.03], [-2.17, 3.73, 24.69], [2.21, 1.17, 38.09], [0.05, 2.42, 36.7], [2.21, 3.67, 34.72], [2.21, 1.17, 33.08], [-0.01, 2.46, 31.48], [2.23, 3.66, 29.53], [2.14, 1.21, 28.14]], "largest_force_eV_per_A": 0.032}, "run_times": ["structure search with the learned potential PET-MAD and D3 (13 atoms): 66 s on 16 vCPUs (AMD EPYC).", "r²SCAN+rVV10 potentials and edges of a bulk crystal in our DFT code (1 atoms): 4 s on 16 vCPUs (AMD EPYC).", "HSE06 band edges of a bulk crystal in our DFT code (1 atoms): 6 s on 16 vCPUs (AMD EPYC).", "r²SCAN+rVV10 relaxation of a slab in our DFT code, 3 runs (6 to 13 atoms): 16 to 75 s each on 16 vCPUs (Intel Xeon).", "r²SCAN+rVV10 single point of a slab in our DFT code, 3 runs (6 to 13 atoms): 24 to 38 s each on 16 vCPUs (Intel Xeon)."]}